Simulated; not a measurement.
{"series": "Pairs of Sn on a site of Ga with a defect on a site of Ga in β-Ga2O3, at the charge 0", "what_changes": "the partner", "about": "These values are gathered from the members' own records, and the series may have further members that aren't given here. A pair of members is compared in the methods that have both. The methods disagree on it if two put it in opposite orders, each by more than any stated margin, and it's otherwise too close to tell if one is within that margin. Signs are counted likewise. A percentage is null where the mean size is within the margin. Agreement between methods doesn't show that they're right.", "quantities": [{"quantity": "the relaxation volume, in Å³", "methods_and_checks": ["Plane-wave PAW DFT, from supercells' stresses, with each method on its own lattice. Against measurements, and as a share of their mean size, HSE06 missed the volumes of 12 dopants in Si, Ge, GaAs and diamond by 20% on average, the pressure shifts of 16 levels in Si, Ge, GaAs and InP by 19%, and the traceless dipoles of 6 defects in Si and diamond by 26%, with every clear sign right. Most of those levels' shifts are largely the band's own. No other host was checked, and so no oxide or nitride."], "members": [{"member": "Be on a site of Ga", "HSE06": -1.3, "DD-r²SCAN": -1.2, "r²SCAN": -1.2}, {"member": "Ca on a site of Ga", "HSE06": 18.2, "DD-r²SCAN": 17.8, "r²SCAN": 18.1, "HSEsol": 17.5}, {"member": "Fe on a site of Ga", "HSE06": 10.7, "DD-r²SCAN": 10.6, "r²SCAN": 10.8}, {"member": "Li on a site of Ga", "HSE06": 8.7, "DD-r²SCAN": 8.5, "HSEsol": 8.1}, {"member": "Mg on a site of Ga", "HSE06": 8.8, "DD-r²SCAN": 8.6, "r²SCAN": 8.8, "HSEsol": 8.6}, {"member": "Zn on a site of Ga", "HSE06": 9.8, "DD-r²SCAN": 9.6, "r²SCAN": 9.7, "HSEsol": 9.4}, {"member": "a vacancy of Ga", "HSE06": 2.8, "DD-r²SCAN": 2.5, "r²SCAN": 2.4}], "agreement": {"margin": 0.7, "all methods": {"on_each_member's_sign": {"agree": 7, "disagree": 0}, "on_each_pair's_order": {"agree": 20, "disagree": 0, "too_close_to_tell": 1}}, "DD-r²SCAN against HSE06": {"on_each_member's_sign": {"agree": 7, "disagree": 0}, "on_each_pair's_order": {"agree": 20, "disagree": 0, "too_close_to_tell": 1}, "mean_difference": -0.186, "mean_absolute_difference_as_percent_of_the_mean_size": 2.5, "mean_absolute_difference_in_changes_between_members_as_percent_of_their_mean_size": 2.5}, "r²SCAN against HSE06": {"on_each_member's_sign": {"agree": 6, "disagree": 0}, "on_each_pair's_order": {"agree": 15, "disagree": 0}, "mean_difference": -0.0667, "mean_absolute_difference_as_percent_of_the_mean_size": 1.6, "mean_absolute_difference_in_changes_between_members_as_percent_of_their_mean_size": 2.6}, "HSEsol against HSE06": {"on_each_member's_sign": {"agree": 4, "disagree": 0}, "on_each_pair's_order": {"agree": 5, "disagree": 0, "too_close_to_tell": 1}, "mean_difference": -0.475, "mean_absolute_difference_as_percent_of_the_mean_size": 4.2, "mean_absolute_difference_in_changes_between_members_as_percent_of_their_mean_size": 5.8}}}]}